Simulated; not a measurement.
{"formula": "La3AuSiS7", "space_group": "P6_3", "property": "orbital make-up of the electronic states", "method": {"name": "r²SCAN, with Löwdin's projections of the states", "program": "our DFT code", "known_error": "In our tests on 61 crystals, our DFT code and VASP agreed within 0.05 eV on a centre and 1 point on a share nine times in ten, but another choice of orbitals often changes a share by 10 to 60% of itself, and typically moves a centre by 0.1 eV, or by 0.3 for an early metal's d and 0.7 for a metal's p."}, "notes": ["Our DFT code projects the states on free atoms' orbitals, made orthogonal by Löwdin's method, and our own script averages over energy, so counts and shares are approximate.", "A shell's centre is the mean energy of the middle 80% of its filled states, over all its element's atoms, and its marks are the means around their 10% and 90% points. Its count includes its share of the bonds, so a formally empty shell has one too.", "Energies are from the valence-band top, and states are counted down to −12 eV, or −17 for La 5d, Si 3p and S 3p. A shell may have gaps between its marks, so its centre is a mean and needn't be a level. Weight in a distant band can pull a mark far out, and the centre too.", "The shares of the highest filled and the lowest empty state are means over any states that are degenerate with them. Those within 0.3 eV can differ, since a flatter band nearby can outweigh that state.", "The rest of the states lies in shells that aren't named, such as most elements' outer s, or in no orbital, as between the atoms. Most metals' empty p shells aren't projected on, so their neighbours' counts and shares take in part of that weight.", "The d shell of La is wide enough to take in part of the neighbours' states, so its weight in the filled states can be too high.", "The f shell of La is empty in the free atom, so its count is mixed in from other states, and its weight in the filled states depends much on the projection.", "r²SCAN puts the empty f levels of La too low, so their share of the lowest empty states can be too high.", "These states are calculated without spin–orbit coupling, which would split Au 5d.", "The remaining notes are on the crystal's structure and ground state.", "The gap in r²SCAN is typically 20 to 30% too narrow, by our tests.", "With spin–orbit coupling a gap in r²SCAN is usually too narrow, so it needn't be nearer the real one than the gap without."], "structure": {"cell": {"a": 10.446, "c": 5.874}, "sites": [["La", "6c", 0.1219, 0.3585, 0], ["Au", "2a", 0, 0, 0.0223], ["Si", "2b", "1/3", "2/3", 0.4115], ["S", "2b", "1/3", "2/3", 0.7702], ["S", "6c", 0.0879, 0.2636, 0.512], ["S", "6c", 0.1183, 0.5915, 0.2712]], "relaxed_in": "r²SCAN", "starting_structure": "a guess, made by putting other elements into another crystal's structure, and relaxing or resizing it with learned potentials"}, "values": {"filled_shells": {"La 5d": {"electrons_per_atom": 1.7, "centre_eV": null, "lower_mark_eV": null, "upper_mark_eV": -1.0}, "La 4f": {"electrons_per_atom": 0.2, "centre_eV": -1.52, "lower_mark_eV": -3.9, "upper_mark_eV": -0.3}, "Au 5d": {"electrons_per_atom": 9.5, "centre_eV": -3.51, "lower_mark_eV": -4.7, "upper_mark_eV": -0.9}, "Si 3p": {"electrons_per_atom": 2.2, "centre_eV": null, "lower_mark_eV": null, "upper_mark_eV": -3.3}, "S 3p": {"electrons_per_atom": 4.7, "centre_eV": -2.46, "lower_mark_eV": -5.0, "upper_mark_eV": -0.8}}, "shares_within_0.3_eV_of_the_valence_band_top_percent": {"S 3p": 61, "Au 5d": 25, "La 5d": 5, "La 4f": 4, "the rest": 4}, "shares_within_0.3_eV_of_the_conduction_band_bottom_percent": {"La 5d": 69, "La 4f": 15, "S 3p": 4, "Si 3p": 2, "the rest": 10}, "shares_of_the_highest_filled_state_percent": {"Au 5d": 58, "S 3p": 31, "La 5d": 3, "the rest": 8}, "shares_of_the_lowest_empty_state_percent": {"La 5d": 74, "La 4f": 10, "Si 3p": 3, "S 3p": 2, "the rest": 10}}, "ground_state": {"method": "r²SCAN", "program": "our DFT code", "energy_above_hull_meV_per_atom": 0, "magnetic_order": "none"}, "notes_on_the_results": {"notes": ["Part of La 5d lies far down, among the s bands, which pull its lower mark down to −11.7 eV, and can pull its centre too, which comes out at −3.49 eV, so neither is given as a value.", "Part of Si 3p lies far down, among the s bands, which pull its lower mark down to −12.6 eV, and can pull its centre too, which comes out at −7.06 eV, so neither is given as a value."]}, "run_times": {"this_property": ["Our DFT code, r²SCAN single point with density of states (24 atoms, 45 k-points, 360-point k-mesh for the density of states): 72 s on 16 vCPUs (AMD EPYC)."]}}